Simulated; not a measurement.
{"formula": "AuSiAs", "space_group": "C2", "property": "Bader charges", "method": {"name": "r²SCAN, with Bader's analysis of the density", "program": "our DFT code", "known_error": "In our tests on over 100 crystals, our DFT code's and VASP's mean charges of an element differed by 0.01 e in the median, and by about 0.3 e at most, in perchlorates, where our DFT code's match a calculation with all the electrons."}, "notes": ["A Bader charge is not an oxidation state: in a salt it's usually smaller, and in an alloy it also counts how the atoms share the space.", "Our own script averages the atoms' charges, and gives any maximum of the density on a bond between two like atoms of a non-metal or metalloid to those atoms.", "The values leave out spin–orbit coupling."], "caution": "The crystal's structure or ground state is in some doubt; see the notes after the results.", "structure": {"cell": {"a": 7.409, "b": 6.152, "c": 6.238, "beta": 119.1}, "sites": [["Au", "4c", 0.2497, 0, 0.2624], ["Si", "4c", 0.1812, 0.8664, 0.5776], ["As", "4c", 0.1881, 0.618, 0.0882]], "relaxed_in": "r²SCAN", "starting_structure": "a guess, made by putting other elements into another crystal's structure, and relaxing or resizing it with learned potentials"}, "values": {"mean_charges_e": {"Au": -0.68, "Si": 0.96, "As": -0.27}, "mean_basin_volumes_Å3": {"Au": 25.6, "Si": 14.5, "As": 21.9}}, "ground_state": {"method": "r²SCAN", "program": "our DFT code", "energy_above_hull_meV_per_atom": 46, "magnetic_order": "none"}, "notes_on_the_results": {"notes": ["The remaining notes are on the crystal's structure and ground state.", "The crystal lies 46 meV per atom above another structure of this formula, one from our own calculations in space group Cc.", "At its size, the gap in r²SCAN is typically 20 to 40% too narrow, by our tests, and can be under half the real one."]}, "run_times": {"this_property": ["Our DFT code, r²SCAN single point with Bader charges (6 atoms, 300 k-points): 23 s on 4 vCPUs (AMD EPYC)."]}}